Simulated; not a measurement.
{"formula": "CaMnP2", "space_group": "P4/nmm", "property": "magnetic ground state among collinear orders", "method": {"name": "r²SCAN", "program": "dft", "known_error": "On metals of V to Ni other than oxides and halides in our tests, it told rightly whether a magnet has a net moment or is an antiferromagnet in 82 of 96, made strong magnets' net moments 14% too large on average, and gave moments to 13 of 22 that have no magnetic order. Its competing phases and elements may have used any of our builds. Put on one zero, their energies agreed within 0.13 meV per atom in nine of ten, but about one magnetic run in fifty ended in another state."}, "notes": ["The moments are spins alone, and a site's is that within a sphere whose radius is about 0.4 of its atom's shortest bond.", "Plain r²SCAN's moments in the antiferromagnetic metals that we tested were about right where the measured ones are large, but 1 to 2 μB too high where those are about 2 μB or less. Plain r²SCAN also gives moments, small or large, to many metals that have no magnetic order."], "caution": "Some of these results are doubtful; see the notes after them.", "values": {"magnetic_order": "antiferromagnetic", "kind_of_order_is_decided_in_this_method": true, "net_moment_μB_per_formula_unit": 0.0, "site_moments_μB": {"Mn": [3.49, -3.49]}, "list_of_orders": [{"order": "spins opposed in all of the Mn–Mn pairs at 2.69 Å, none at 3.80 Å and all at 10.42 Å", "energy_meV_per_magnetic_atom": -540}, {"order": "spins opposed in all of the Mn–Mn pairs at 2.69 Å, none at 3.80 Å and none at 10.42 Å", "energy_meV_per_magnetic_atom": -540}, {"order": "the ground state's order (spins opposed in all of the Mn–Mn pairs at 2.69 Å, none at 3.80 Å and half at 10.42 Å)", "energy_meV_per_magnetic_atom": -539}, {"order": "spins opposed in half of the Mn–Mn pairs at 2.69 Å, all at 3.80 Å and all at 10.42 Å", "energy_meV_per_magnetic_atom": -382}, {"order": "parallel spins", "energy_meV_per_magnetic_atom": 0}]}, "structure": {"origin_choice": 2, "cell": {"a": 3.801, "c": 10.421}, "sites": [["Ca", "2c", 0.25, 0.25, 0.2832], ["Mn", "2a", 0.75, 0.25, 0], ["P", "2b", 0.75, 0.25, 0.5], ["P", "2c", 0.25, 0.25, 0.8589]], "relaxed_in": "r²SCAN", "starting_structure": "a guess, made by putting other elements into another crystal's structure, and relaxing or resizing it with learned potentials"}, "ground_state": {"method": "r²SCAN", "program": "dft", "energy_above_hull_meV_per_atom": 105}, "notes_on_the_results": {"notes": ["By their coarse meshes of k-points, the list's energies can be several meV off.", "Another structure of this formula, one from our own calculations in space group Amm2, lies 77 meV per atom below the crystal.", "Spins are opposed in all of the Mn–Mn pairs at 2.69 Å and in none at 3.80 Å.", "This is the lowest state found from 26 collinear starts. The list's distances and energies, per Mn, are from rougher runs with fewer k-points, on one structure close to the final one. With the two compared states relaxed and with the full k-points, this state lies 398 meV per Mn below parallel spins. The order that is lowest in the list has no final run to set against this one, so the pattern of the opposed spins is in doubt. The list leaves out further states, from −317 up."]}}